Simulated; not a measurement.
{"formula": "Cs2KGdI6", "space_group": "Fm-3m", "property": "magnetic ground state among collinear orders", "method": {"name": "r²SCAN+rVV10", "program": "dft", "known_error": "On compounds whose moments are Gd's in our tests, it told rightly whether a magnet has a net moment or is an antiferromagnet in 74 of 88, and gave a net moment to 14 of the 68 antiferromagnets. Its competing phases and elements may have used any of our builds. Put on one zero, their energies agreed within 0.13 meV per atom in nine of ten, but about one magnetic run in fifty ended in another state."}, "notes": ["The moments are spins alone, and a site's is that within a sphere whose radius is about 0.4 of its atom's shortest bond.", "The values with spin–orbit coupling rest on a further run, with no atom moved and the spins started along c. All the others leave it out.", "The gap of a halide in r²SCAN+rVV10 is typically 25 to 35% too narrow, by our tests.", "With spin–orbit coupling a gap in r²SCAN+rVV10 is usually too narrow, so it needn't be nearer the real one than the gap without."], "caution": "Some of these results are doubtful; see the notes after them.", "structure": {"cell": {"a": 12.562}, "sites": [["Cs", "8c", 0.25, 0.25, 0.25], ["K", "4a", 0, 0, 0], ["Gd", "4b", 0.5, 0.5, 0.5], ["I", "24e", 0.2599, 0, 0]], "relaxed_in": "r²SCAN+rVV10", "starting_structure": "a guess, made by putting other elements into another crystal's structure, and relaxing or resizing it with learned potentials"}, "values": {"magnetic_order": "ferromagnetic", "kind_of_order_is_decided_in_this_method": false, "net_moment_μB_per_formula_unit": 7.0, "magnetisation_T": 0.16, "site_moments_μB": {"Gd": 7.0}, "with_spin_orbit": {"sizes_of_spin_moments_μB": {"Gd": 6.97}, "net_spin_moment_μB_per_formula_unit": 6.98}, "without_it_on_the_same_k_points": {"sizes_of_spin_moments_μB": {"Gd": 7.0}, "net_spin_moment_μB_per_formula_unit": 7.0}, "list_of_orders": [{"order": "spins opposed in half of the Gd–Gd pairs at 8.88 Å", "energy_meV_per_magnetic_atom": -0.1}, {"order": "spins opposed in 2/3 of the Gd–Gd pairs at 8.88 Å", "energy_meV_per_magnetic_atom": 0.0}, {"order": "parallel spins", "energy_meV_per_magnetic_atom": 0}]}, "ground_state": {"method": "r²SCAN+rVV10", "program": "dft", "energy_above_hull_meV_per_atom": 49}, "notes_on_the_results": {"notes": ["By their coarse meshes of k-points, the list's energies can be several meV off.", "The magnetic order is undecided, since the lowest states are too close to rank with confidence. One of them has opposed spins and no net moment, and the values are for another. The spins lie 8.9 Å or more apart and hardly couple, so they would be paramagnetic at all but the lowest temperatures.", "This is the lowest state found from three collinear starts. The list's distances and energies, per Gd, are from rougher runs with fewer k-points, on the structure relaxed from parallel spins. With the full k-points, and relaxed only where that promised a gain, the best other state lies within 0.1 meV per Gd of it."]}}